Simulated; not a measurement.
{"formula": "Rb2LiTiSb2", "space_group": "Ibam", "property": "a calculation that gave no result", "of": {"calculation": "a fit to the energies of spin orders", "settings": {"transition": "Néel"}}, "method": {"name": "a fit to the energies of spin orders, for the crystal as relaxed in r²SCAN+rVV10", "program": "The DFT code for the ground state"}, "notes": ["The remaining notes are on the crystal's structure and ground state.", "Without a U, the gap in r²SCAN+rVV10 of a compound with moments on an open d shell can be several times too narrow.", "r²SCAN+rVV10 can choose the wrong magnetic order, or give one to a crystal that really has none."], "structure": {"cell": {"a": 6.941, "b": 16.394, "c": 6.808}, "sites": [["Rb", "8j", 0.2254, 0.1756, 0], ["Li", "4a", 0, 0, 0.25], ["Ti", "4b", 0.5, 0, 0.25], ["Sb", "8j", 0.23, 0.41, 0]], "relaxed_in": "r²SCAN+rVV10", "starting_structure": "a guess, made by putting other elements into another crystal's structure, and relaxing or resizing it with learned potentials"}, "ground_state": {"method": "r²SCAN+rVV10", "program": "dft", "energy_above_hull_meV_per_atom": 0, "magnetic_order": "antiferromagnetic"}, "notes_on_the_results": {"notes": ["The calculation in r²SCAN+rVV10 gave no ordering temperature. The couplings were to be fitted to the energies of collinear orders. 12 runs were made, in cells of up to 24 atoms, of which 5 are left out, for moments that changed their sizes or directions. The k-meshes have 27 to 72 points. That leaves too few to fix the couplings, so there are no values. Spins that turn over or change size with their order don't follow a Heisenberg model."]}, "run_times": {"this_calculation": ["r²SCAN+rVV10 single point, 17 runs (spin-polarised): from 11 s (12 atoms, 72 k-points) to 33 s (24 atoms, 30 k-points) on 16 vCPUs, summing to 6.2 min."]}}